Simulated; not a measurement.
{"series": "Core-level shifts of the host's atoms around a guest on a site of O next to Mg on a site of Hf in Hf₀.₅Zr₀.₅O₂ in hafnia's polar orthorhombic form, with Hf and Zr in alternate (001) planes", "what_changes": "the guest and the charge, and with them at times the shape or the kind of site", "about": "These values are gathered from the members' own records, and the series may have further members that aren't given here. A pair of members is compared in the methods that have both. The methods disagree on it if two put it in opposite orders, each by more than any stated margin, and it's otherwise too close to tell if one is within that margin. Signs are counted likewise. A percentage is null where the mean size is within the margin. Agreement between methods doesn't show that they're right.", "quantities": [{"quantity": "the O 1s shift of any O that is bonded to H, or else of the defect's own O, or else of the one whose bonds it changes most, or if our count of bonds finds none, of the one within 5.5 Å that has the largest initial-state shift, against its own site in the perfect crystal (or, if it's on none, the mean of the sites), in eV", "methods_and_checks": ["Each is a ΔSCF shift in VASP, with a whole core hole, on r²SCAN's structure in a cell of 144 sites, and is positive for a higher binding energy. A small v is a vacancy. This method missed its lab check: r²SCAN's shifts of hosts' atoms were a mean 56% off those measured for the same bonds at surfaces, at interfaces and in films, mostly too large at charged defects and too small at neutral ones, and its shifts of guests were 89% off. That of Si–H in silicon had the wrong sign, and no metal's line was checked."], "members": [{"member": "C_O–Mg_Hf(+2)", "note": "The O is on or near a site of its own, 1.3 Å from the nearest part of the defect, and has 1 C at 1.30 Å, 1 Mg at 2.12 Å, 1 Zr at 2.38 Å and 1 Hf at 2.89 Å. The empty site of O is of kind 3 of 4, which has 2 Hf at 2.04 to 2.13 Å and 1 Zr at 2.17 Å in the perfect crystal.", "r²SCAN": 2.97, "HSE06": 3.04, "PBEsol": 2.81}, {"member": "C_O–Mg_Hf(-2)", "note": "The O is on or near a site of its own, 1.5 Å from the nearest part of the defect, and has 1 C at 1.53 Å, 1 Mg at 2.03 Å, 1 Zr at 2.10 Å and 1 Hf at 2.73 Å. The site of O that holds C is of kind 3 of 4, which has 2 Hf at 2.04 to 2.14 Å and 1 Zr at 2.17 Å in the perfect crystal. Another O's initial-state shift in r²SCAN is the other way, -0.79 eV against this one's +0.70.", "r²SCAN": 0.6, "HSE06": 0.52, "PBEsol": 0.61}], "agreement": {"margin": 0.1, "all methods": {"on_each_member's_sign": {"agree": 2, "disagree": 0}, "on_each_pair's_order": {"agree": 1, "disagree": 0}}, "HSE06 against r²SCAN": {"on_each_member's_sign": {"agree": 2, "disagree": 0}, "on_each_pair's_order": {"agree": 1, "disagree": 0}, "mean_difference": -0.005, "mean_absolute_difference_as_percent_of_the_mean_size": 4.2, "mean_absolute_difference_in_changes_between_members_as_percent_of_their_mean_size": 6.3}, "PBEsol against r²SCAN": {"on_each_member's_sign": {"agree": 2, "disagree": 0}, "on_each_pair's_order": {"agree": 1, "disagree": 0}, "mean_difference": -0.075, "mean_absolute_difference_as_percent_of_the_mean_size": 4.8, "mean_absolute_difference_in_changes_between_members_as_percent_of_their_mean_size": 7.2}}}]}